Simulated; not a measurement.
{"formula": "PrHoSe3", "space_group": "Cmcm", "property": "orbital make-up of the electronic states", "method": {"name": "r²SCAN+rVV10, with Löwdin's projections of the states", "program": "our DFT code", "known_error": "In our tests on 61 crystals, our DFT code and VASP agreed within 0.05 eV on a centre and 1 point on a share nine times in ten, but another choice of orbitals often changes a share by 10 to 60% of itself, and typically moves a centre by 0.1 eV, or by 0.3 for an early metal's d and 0.7 for a metal's p."}, "notes": ["Our DFT code projects the states on free atoms' orbitals, made orthogonal by Löwdin's method, and our own script averages over energy, so counts and shares are approximate.", "A shell's centre is the mean energy of the middle 80% of its filled states, over all its element's atoms, and its marks are the means around their 10% and 90% points. Its count includes its share of the bonds, so a formally empty shell has one too.", "Energies are from the valence-band top, and states are counted down to −17 eV. A shell may have gaps between its marks, so its centre is a mean and needn't be a level. Weight in a distant band can pull a mark far out, and the centre too.", "The shares of the highest filled and the lowest empty state are means over any states that are degenerate with them. Those within 0.3 eV can differ, since a flatter band nearby can outweigh that state.", "The rest of the states lies in shells that aren't named, such as most elements' outer s, or in no orbital, as between the atoms. Most metals' empty p shells aren't projected on, so their neighbours' counts and shares take in part of that weight.", "The d shells of Pr and Ho are wide enough to take in part of the neighbours' states, so their weight in the filled states can be too high.", "These states are calculated without spin–orbit coupling, which would split Se 4p.", "The remaining notes are on the crystal's structure and ground state.", "Pr and Ho are calculated as trivalent, with their 4f electrons held in the core, so those moments and levels are left out. Their PAW files are pslibrary's, regenerated with an added f projector that was set by agreement with VASP."], "caution": "The crystal's structure or ground state is in some doubt; see the notes after the results.", "structure": {"cell": {"a": 4.044, "b": 13.152, "c": 10.006}, "sites": [["Pr", "4c", 0, 0.252, 0.25], ["Ho", "4a", 0, 0, 0], ["Se", "4c", 0, 0.9133, 0.25], ["Se", "8f", 0, 0.3564, 0.5637]], "relaxed_in": "r²SCAN+rVV10", "starting_structure": "a guess, made by putting other elements into another crystal's structure, and relaxing or resizing it with learned potentials"}, "values": {"filled_shells": {"Pr 5d": {"electrons_per_atom": 1.8, "centre_eV": null, "lower_mark_eV": null, "upper_mark_eV": -1.3}, "Ho 5d": {"electrons_per_atom": 1.8, "centre_eV": null, "lower_mark_eV": null, "upper_mark_eV": -1.4}, "Se 4p": {"electrons_per_atom": 4.7, "centre_eV": -2.32, "lower_mark_eV": -3.8, "upper_mark_eV": -1.0}}, "shares_within_0.3_eV_of_the_valence_band_top_percent": {"Se 4p": 93, "Ho 5d": 3, "Pr 5d": 1, "the rest": 2}, "shares_within_0.3_eV_of_the_conduction_band_bottom_percent": {"Pr 5d": 46, "Ho 5d": 39, "Se 4p": 11, "the rest": 5}, "shares_of_the_highest_filled_state_percent": {"Se 4p": 97, "Pr 5d": 1, "the rest": 2}, "shares_of_the_lowest_empty_state_percent": {"Pr 5d": 44, "Ho 5d": 42, "Se 4p": 9, "the rest": 4}}, "ground_state": {"method": "r²SCAN+rVV10", "program": "our DFT code", "energy_above_hull_meV_per_atom": 0, "magnetic_order_without_4f_moments": "none"}, "notes_on_the_results": {"notes": ["Part of Pr 5d lies far down, among the s bands, which pull its lower mark down to −10.0 eV, and can pull its centre too, which comes out at −3.06 eV, so neither is given as a value.", "Part of Ho 5d lies far down, among the s bands, which pull its lower mark down to −11.8 eV, and can pull its centre too, which comes out at −3.55 eV, so neither is given as a value.", "The remaining notes are on the crystal's structure and ground state.", "At its size, the gap in r²SCAN+rVV10 is typically 20 to 40% too narrow, by our tests, and can be under half the real one."]}, "run_times": {"this_property": ["Our DFT code, r²SCAN+rVV10 single point with density of states (10 atoms, 192 k-points, 1,176-point k-mesh for the density of states): 20 s on 16 vCPUs (AMD EPYC)."]}}